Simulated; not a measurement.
{"series": "Adsorption of HCl on F-ended (0001) faces of semiconductors", "what_changes": "the compound", "about": "These values are gathered from the members' own records, and the series may have further members that aren't given here. A pair of members is compared in the methods that have both. The methods disagree on it if two put it in opposite orders, each by more than any stated margin, and it's otherwise too close to tell if one is within that margin. Signs are counted likewise. A percentage is null where the mean size is within the margin. Agreement between methods doesn't show that they're right.", "quantities": [{"quantity": "adsorption energy, in eV", "methods_and_checks": ["Plane-wave PAW DFT, with one adsorbate in a periodic slab's cell. A learned potential proposed the poses, r²SCAN+rVV10 relaxed the best, and the other functionals took its lowest structure, which they relaxed again on metals and left as it was elsewhere, so another form may be lower in them. Each value is for the lowest structure found in which the adsorbate stays whole, counted from the clean slab and the free adsorbate, and is negative for binding. A member that reacted in every start, or in effect in its lowest structure, is missing. Reactions weren't searched for and no barrier was calculated, so a member with no remark on a lower product may be only metastable too. Members can also differ in their cell, as each one's coverage shows, and unlike surfaces in their slab's thickness and in how fully they're ended."], "members": [{"member": "AlN(0001), with three F for every four top Al atoms", "note": "1.0 per nm²; Cl bonded to the surface's Al at 2.31 Å, hydrogen-bonded, with 2 Al–F bonds of the slab opened; the search also met a lower product of a reaction, at -1.34 eV in r²SCAN+rVV10; its class is unchecked against measurements", "r²SCAN+rVV10": -1.2, "rev-vdW-DF2": -0.98, "RPBE-D3": -0.92, "HSE06-D3": -1.19, "ωB97M-V": -1.02}, {"member": "GaN(0001), with three F for every four top Ga atoms", "note": "1.0 per nm²; hydrogen-bonded; the search also met a lower product of a reaction, at -1.53 eV in r²SCAN+rVV10; its class is unchecked against measurements", "r²SCAN+rVV10": -0.2, "rev-vdW-DF2": -0.16, "RPBE-D3": -0.17, "HSE06-D3": -0.21, "ωB97M-V": -0.17}], "agreement": {"margin": 0.05, "all methods": {"on_each_member's_sign": {"agree": 2, "disagree": 0}, "on_each_pair's_order": {"agree": 1, "disagree": 0}}, "rev-vdW-DF2 against r²SCAN+rVV10": {"on_each_member's_sign": {"agree": 2, "disagree": 0}, "on_each_pair's_order": {"agree": 1, "disagree": 0}, "mean_difference": 0.13, "mean_absolute_difference_as_percent_of_the_mean_size": 18.6, "mean_absolute_difference_in_changes_between_members_as_percent_of_their_mean_size": 18.0}, "RPBE-D3 against r²SCAN+rVV10": {"on_each_member's_sign": {"agree": 2, "disagree": 0}, "on_each_pair's_order": {"agree": 1, "disagree": 0}, "mean_difference": 0.155, "mean_absolute_difference_as_percent_of_the_mean_size": 22.1, "mean_absolute_difference_in_changes_between_members_as_percent_of_their_mean_size": 25.0}, "HSE06-D3 against r²SCAN+rVV10": {"on_each_member's_sign": {"agree": 2, "disagree": 0}, "on_each_pair's_order": {"agree": 1, "disagree": 0}, "mean_difference": 0.0, "mean_absolute_difference_as_percent_of_the_mean_size": 1.4, "mean_absolute_difference_in_changes_between_members_as_percent_of_their_mean_size": 2.0}, "ωB97M-V against r²SCAN+rVV10": {"on_each_member's_sign": {"agree": 2, "disagree": 0}, "on_each_pair's_order": {"agree": 1, "disagree": 0}, "mean_difference": 0.105, "mean_absolute_difference_as_percent_of_the_mean_size": 15.0, "mean_absolute_difference_in_changes_between_members_as_percent_of_their_mean_size": 15.0}}}]}